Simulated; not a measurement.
{"formula": "CaAlAtO6", "space_group": "P-31c", "property": "Bader charges", "method": {"name": "r²SCAN, with Bader's analysis of the density", "program": "our DFT code", "known_error": "In our tests on over 100 crystals, our DFT code's and VASP's mean charges of an element differed by 0.01 e in the median, and by about 0.3 e at most, in perchlorates, where our DFT code's match a calculation with all the electrons."}, "notes": ["A Bader charge is not an oxidation state: in a salt it's usually smaller, and in an alloy it also counts how the atoms share the space.", "Our own script averages the atoms' charges, and gives any maximum of the density on a bond between two like atoms of a non-metal or metalloid to those atoms.", "The values leave out spin–orbit coupling.", "The remaining notes are on the crystal's structure and ground state.", "Nearly all the compounds of At from which the hull is built are copies of like elements' compounds, so a missing competing phase is likelier than usual.", "Spin–orbit coupling, left out unless a result names it, is strong in At. In our r²SCAN tests it raised four astatides' formation energies by 0.2 eV per At atom, lowered KAtF₄'s by as much, and narrowed the astatides' gaps by up to 0.9 eV.", "The gap in r²SCAN is typically 20 to 30% too narrow, by our tests."], "values": {"mean_charges_e": {"Ca": 1.68, "Al": 2.59, "At": 3.32, "O": -1.27}, "mean_basin_volumes_Å3": {"Ca": 12.4, "Al": 3.2, "At": 11.3, "O": 14.9}}, "structure": {"cell": {"a": 5.135, "c": 10.161}, "sites": [["Ca", "2b", 0, 0, 0], ["Al", "2c", "1/3", "2/3", 0.25], ["At", "2d", "2/3", "1/3", 0.25], ["O", "12i", 0.0118, 0.377, 0.1431]], "relaxed_in": "r²SCAN", "starting_structure": "a guess, made by putting other elements into another crystal's structure, with its cell estimated from like compounds, by learned potentials and a fit to DFT's volumes"}, "ground_state": {"method": "r²SCAN", "program": "our DFT code", "energy_above_hull_meV_per_atom": 63, "magnetic_order": "none"}, "run_times": {"this_property": ["Our DFT code, r²SCAN single point with Bader charges (18 atoms, 256 k-points): 48 s on 4 vCPUs (Intel Xeon)."]}}